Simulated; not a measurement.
{"reaction": "Ga(CH3)3 + HBr → Ga(CH3)2Br + CH4", "what": "Protolysis in the gas: the Br of HBr takes the place of CH3 on Ga, and that leaves with its H.", "about": "One reaction of two uncharged molecules in the gas. The first is a precursor for atomic layer or chemical vapour deposition, a fragment of one or the product of its earlier exchanges, and the other a co-reactant, etchant, by-product or radical that it may meet. Such reactions run where doses overlap, and are only analogues of those on a surface. The reaction was listed by rule, so the same pair may react faster in another way, and its molecules may never have been made. Each is taken as a monomer, though some, such as BH3 and many of Al's, dimerise. Formulas show which atoms are joined, and no multiple bonds.", "method": {"program": "PySCF 2.15.1, in Gaussian basis sets with density fitting. Elements beyond Kr have scalar-relativistic core potentials, and lighter ones no relativity.", "search": "The learned potential OrbMol-v2 searched each molecule's shapes, conformers and spins. It sought the path from random guesses with the bonds half made, and by drawing the free molecules together, and followed each saddle down on both sides. Isomers of one complex are taken to interconvert freely.", "structures": "The lowest few forms of each molecule and the lowest path's saddles were relaxed in ωB97X-D3(BJ), in def2-TZVP with def2-SVP on C and H. So were that path's intermediates, and the reactants' complex and the deepest one where the potential binds them by over 34 kJ/mol, in one whole spin. That functional also gave the harmonic vibrations (by finite differences), the dipoles, the Mayer bond orders and the Hirshfeld charges, whose free atoms are spherical, spin-restricted Hartree–Fock ones.", "energies": "Single points on those structures in def2-TZVPD, with no counterpoise correction. ωB97M-V is the main method, and each molecule has the spin that is lowest in it. Open shells are unrestricted, and so is a singlet saddle, pair's complex or molecule with a partly filled d shell, where ωB97X-D3(BJ) finds that lower. Those states were tested for stability only in that functional, from which the others start. The d⁰ molecules of Cr, Ru and Os were tested too, unless a doubt says otherwise, but are taken as open shells only where all four functionals prefer that by 8 kJ/mol or more, since exact exchange favours it. Other singlet molecules are restricted and untested. r²SCAN has no exact exchange, and usually puts barriers too low. Spin–orbit coupling is left out, but for the levels of free O, OH and halogen atoms, which are from separate first-order PBE0 runs in our DFT code.", "CCSD(T)": "On restricted Hartree–Fock orbitals with a frozen core, in def2-TZVPP, plus MP2's change on going to def2-QZVPP. It isn't extrapolated to a complete basis. Transition metals' outer s and p shells, and the d shells of Ga to Br and In to I, are correlated in these valence bases with no counterpoise correction, which overbinds their saddles and complexes (by up to 26 kJ/mol, or 39%, in a few tests in MP2).", "thermal_terms": "Ideal gases at 1 bar, of rigid rotors with unscaled harmonic vibrations, each in one conformer. The entropy of modes under about 100 cm⁻¹ is damped by Grimme's formula. All the methods share these terms.", "rates": "Transition-state theory from the free reactants over each saddle, with Eckart's tunnelling. That is in series with their meeting, as hard spheres 5 Å across, and with the products' parting, by detailed balance with such a meeting (or for a single product, with its falling apart at kT/h). They're forward rates, in the limit of high pressure, with any complex in a steady state. An error of 10 kJ/mol changes one eightfold at 300 °C. The shared entropies' error can be tenfold too, and isn't in the spread."}, "known_errors": ["Against measurements on small molecules, ωB97M-V missed three of our five marks. Its reaction enthalpies are off by 7 kJ/mol on average (8%) in 27 cases with no transition metal, which passed, and by 20 (24%) in 14 with one, which missed. Its 16 rates of abstraction are off threefold on average, which passed. Its 12 other rates are off twentyfold, and their changes between like cases by 106%, which missed. The worst are its only two of transition metals: Ti(NMe2)4 with NH3 is ten million times too slow, for no known reason, and Fe(CO)4 with H2, which changes spin, 20,000 times too fast. Its 20 activation energies are off by 7 kJ/mol (42%), which missed. In that order CCSD(T), which lacks that Ti case, is off by 6%, 16%, elevenfold, eightfold and 21%. Four more cases have no calculated rate. Nearly all the rates are of silanes and germanes, and none is of Mo, W, Ru, Rh or Ir, nor of an exchange between centres, a silylation, an addition to an oxo or a transfer of O.", "In 47 random cases with a rate, most of them small, a separate search from other random starts gave one over ten times higher in 1 (2%), by 300,000 times, and over ten times lower in 2.", "DFT refines only the potential's lowest saddle for a stage, unless that fails. "], "molecules": {"Ga(CH3)3": {"spin": "singlet", "reacting_bonds": ["Ga–C 1.97 Å, order 1.03"], "charges_e": ["Ga +0.52"], "dipole_D": 0.0, "symmetry_number": 6}, "HBr": {"spin": "singlet", "reacting_bonds": ["H–Br 1.42 Å, order 0.99"], "dipole_D": 0.95, "symmetry_number": 1}, "Ga(CH3)2Br": {"spin": "singlet", "reacting_bonds": ["Ga–Br 2.31 Å, order 1.02"], "charges_e": ["Ga +0.50"], "dipole_D": 2.99, "symmetry_number": 2}, "CH4": {"spin": "singlet", "reacting_bonds": ["H–C 1.10 Å, order 1.00"], "dipole_D": 0.0, "symmetry_number": 12}}, "reaction_enthalpy_at_298_K_kJ_mol": {"ωB97M-V": -160.0, "PW6B95-D3(BJ)": -166.4, "PBE0-D3(BJ)": -162.8, "r²SCAN-D4": -165.8, "CCSD(T)": -158.0, "range": "8.4 kJ/mol, 5% of their mean size", "signs": "agree"}, "of_which_zero_point_kJ_mol": 12.2, "reaction_entropy_at_298_K_J_mol_K": -7.8, "ωB97M-V_reaction_free_energy_at_1_bar_kJ_mol": {"100 °C": -157.3, "200 °C": -156.6, "300 °C": -155.8, "400 °C": -154.8}, "paths": [{"whole_spin": "singlet", "tries": 128, "path": "The lowest found. A lower one may exist.", "stages": [{"saddle_between": "the reactants' complex and the products' complex, by descents on the potential, whose saddle is like this one", "imaginary_mode_cm-1": "734i", "enthalpy_over_the_free_reactants_at_298_K_kJ_mol": {"ωB97M-V": 14.5, "PW6B95-D3(BJ)": 9.1, "PBE0-D3(BJ)": -2.1, "r²SCAN-D4": -9.0, "CCSD(T)": 12.9, "range": "23.5 kJ/mol, 247% of their mean size", "signs": "differ"}, "of_which_zero_point_kJ_mol": 2.6, "entropy_at_298_K_J_mol_K": -141.8, "parting": ["Ga–C 2.09 Å, order 0.74", "H–Br 1.59 Å, order 0.63"], "forming": ["Ga–Br 2.74 Å, order 0.32", "H–C 1.62 Å, order 0.24"], "charge_on_the_first_reactants_atoms_e": 0.04, "structure_Å": "Ga 0.00 0.00 0.00; C 1.05 0.25 1.63; H 1.56 -0.69 1.91; H 0.41 0.56 2.47; H 1.82 1.03 1.48; C -1.41 1.10 -0.79; H -2.12 1.45 -0.03; H -0.98 1.99 -1.29; H -1.97 0.53 -1.55; C 0.98 -1.18 -1.41; H 1.60 -0.32 -1.75; H 0.45 -1.53 -2.31; H 1.69 -1.95 -1.08; Br -1.30 -2.36 0.49; H -0.16 -1.88 -0.50"}]}], "rates": {"°C": [100, 200, 300, 400], "log10_rate_constant_cm3_per_molecule_and_s": {"ωB97M-V": [-15.7, -15.1, -14.7, -14.4], "PW6B95-D3(BJ)": [-14.9, -14.5, -14.2, -14.0], "PBE0-D3(BJ)": [-13.5, -13.3, -13.2, -13.1], "r²SCAN-D4": [-12.6, -12.6, -12.6, -12.6], "CCSD(T)": [-15.5, -14.9, -14.6, -14.3], "range": [3.1, 2.5, 2.1, 1.8]}, "ωB97M-V_log10_chance_per_collision": [-6.2, -5.7, -5.3, -5.0], "ωB97M-V_limited_at_300_°C_by": "a saddle", "ωB97M-V_tunnelling_factor_at_the_highest_saddle": [1.4, 1.2, 1.2, 1.1]}, "run_times": ["search over shapes, conformers and spins, with the learned potential OrbMol-v2, 4 runs (2 to 13 atoms): 9 to 19 s each on 4 vCPUs (AMD EPYC, Intel Xeon).", "ωB97X-D3(BJ) relaxations and vibrations, and single points in four functionals, in PySCF, 3 runs (2 to 13 atoms): 10 to 341 s each on 4 vCPUs (AMD EPYC, Intel Xeon).", "ωB97X-D3(BJ) relaxations and vibrations, and single points in four functionals, in PySCF (10 atoms): 171 s on 8 vCPUs (AMD EPYC).", "search for a reaction's path, with the learned potential OrbMol-v2, 2 runs (15 atoms): 399 to 576 s each on 16 vCPUs (AMD EPYC, Intel Xeon).", "ωB97X-D3(BJ) saddle search and vibrations, and single points in four functionals, in PySCF (15 atoms): 530 s on 8 vCPUs (AMD EPYC).", "CCSD(T) in a triple-zeta basis, and MP2 in that and a quadruple-zeta one, in PySCF, 2 runs (10 to 15 atoms): 255 to 1,678 s each on 16 vCPUs (AMD EPYC).", "CCSD(T) in a triple-zeta basis, and MP2 in that and a quadruple-zeta one, in PySCF (13 atoms): 567 s on 8 vCPUs (Intel Xeon).", "CCSD(T) in a triple-zeta basis, and MP2 in that and a quadruple-zeta one, in PySCF, 2 runs (2 to 5 atoms): 6 to 7 s each on 4 vCPUs (AMD EPYC)."]}